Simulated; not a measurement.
{"material": "P-4m2 Si₃Ge(210) [diamond structure (310)] on P4mm PbTiO₃(100)", "family": "junctions of semiconductors and insulators", "design": {"substrate": "PbTiO3", "film": "Si3Ge", "fit": 1}, "method": "One abrupt interface between two stoichiometric slabs in vacuum, at 0 K, with the film strained to the substrate. Indices are on the axes of each space group's standard setting. Each crystal was relaxed beforehand in r²SCAN+rVV10 in VASP. The learned potential PET-MAD ranked its faces and endings, and with D3 chose the arrangement, and but for magnetic metals and some other magnets set the film's thinning and inner displacements and each slab's far face, which DFT holds as they are. r²SCAN+rVV10 in our DFT code (PAW, 480 eV, dipole correction) relaxed up to 6 Å on each side of the interface, and the same atoms of each slab alone, for up to three pairs of endings. The values are those of the pair with the highest work of separation less the cost of its two cuts, which is the potential's less what the bare slabs gain in DFT. Band edges are those of the unstrained bulk crystals in HSE06, plus any spin–orbit shift from r²SCAN in VASP, lined up by the atoms' potentials in each slab's middle, and followed to the interface along any field there.", "check_against_measurements": {"summary": "The valence offsets were compared with published measurements on 103 pairs, whatever face was measured, and the conduction offsets on 40, many of them derived from measured gaps. They were 0.91 and 0.93 eV off (root mean square). Half of the valence offsets were within 0.38 eV, but 19 missed by over 1 eV, and the worst by 3.9 eV. Sorted afterwards, those with a face that is said to be made neutral by a partly filled plane, or with a warning of a field, did no better than predicting no change, and those with a gap of over 6 eV were about 1.2 eV off. The work and the dipole are unchecked. About a fifth of the library was added after this comparison: most of its magnets, ordered alloys and semimetals, every crystal of over 24 atoms, and those with Pr, Nd or a noble gas.", "properties": {"valence offset": {"bar": "missed, with a mean error in a change of 0.92 eV, against a bar of 0.35 and 1.76 for predicting no change", "least_change_taken_as_resolved": "0.95 eV"}, "conduction offset": {"bar": "missed, with a mean error in a change of 0.70 eV, against a bar of 0.35 and 1.42 for predicting no change", "least_change_taken_as_resolved": "0.95 eV"}}}, "warnings": ["Under this face, Si₃Ge's ordered cell has planes with unlike shares of Si and Ge, where a random alloy's are alike. So its bare levels and the values belong to this ordering and ending, and needn't be the alloy's.", "Si₃Ge is a small ordered cell, which stands for a crystal whose mixed atoms are usually disordered. Its gap and band edges may differ from a random one's by a few tenths of an eV.", "Nothing tests how far the two crystals would react in time, or whether this interface could be grown. Other faces, endings or oxygen contents can give very different values."], "caution": "Some of these results are doubtful; see the notes after them.", "substrate": {"formula": "PbTiO3", "space_group": "P4mm", "lattice_lengths_A": [3.895, 3.895, 4.133], "face": "(100)", "cells_in_the_ending": 1, "outer_planes_before_relaxing": "TiO₂, PbO at 1.9 Å", "on_the_relaxed_bare_face": "each element's outermost atom lies at a depth of 0.0 Å for O, 0.2 Å for Ti and 1.8 Å for Pb", "hse06_gap_eV": 2.86, "r2scan_rvv10_gap_without_spin_orbit_coupling_eV": 2.0, "spin_orbit_coupling_included": true, "bare_ionisation_energy_eV": 6.13, "bare_electron_affinity_eV": 3.27}, "film": {"formula": "Si3Ge", "space_group": "P-4m2", "lattice_lengths_A": [3.868, 3.868, 5.496], "face": "(210)", "cells_in_the_ending": 1, "outer_planes_before_relaxing": "Si, SiGe at 0.9 Å, Si₂ at 1.7 Å, SiGe at 2.6 Å (the cut goes through a plane of Si₂, and leaves it partly filled, with Si)", "on_the_relaxed_bare_face": "each element's outermost atom lies at a depth of 0.0 Å for Si and 1.1 Å for Ge", "note": "The lattice lengths are the unstrained crystal's, and the bare levels the strained film's.", "hse06_gap_eV": 0.82, "r2scan_rvv10_gap_without_spin_orbit_coupling_eV": 0.47, "spin_orbit_coupling_included": true, "bare_ionisation_energy_eV": 5.11, "bare_electron_affinity_eV": 4.28}, "fit": "2 cells of Si₃Ge(210) on 6 of PbTiO₃(100), with [001] along [011], in 96.6 Å² and 266 atoms; the film is strained by +4.7% and −3.0% in the plane and −0.7% along its normal", "values": {"valence_offset_eV": 2.33, "conduction_offset_eV": 0.29, "work_of_separation_J_per_m2": 1.3, "shortest_distance_across_A": 1.69, "interface_dipole_eV": 1.31, "alignment": "staggered (type II), with the lower conduction edge in PbTiO₃ and the higher valence edge in Si₃Ge"}, "standard_errors": {"valence_offset_eV": 0.2, "conduction_offset_eV": 0.2, "interface_dipole_eV": 0.2}, "definitions": {"valence_offset_eV": "The film's valence edge less the substrate's.", "conduction_offset_eV": "The film's conduction edge less the substrate's.", "work_of_separation_J_per_m2": "The energy to part the interface into two relaxed slabs, with the film still strained.", "shortest_distance_across_A": "The shortest distance between an atom of the substrate and one of the film.", "interface_dipole_eV": "How far joining raises the film's levels against the substrate's, from where a common vacuum level puts them.", "standard_errors": "Rough allowances for tied endings, a field in a slab, charge in r²SCAN's bands or a semimetal's gap on the k-mesh. They aren't statistical, and leave out the method's own error."}, "search": ["the learned potential PET-MAD, with D3's dispersion, relaxed 32 placings of 2 pairs of endings, and has a work of separation of 1.33 J/m² for this one", "PbTiO₃ ends, before relaxing and in one cell of its face, in TiO₂, PbO at 1.9 Å", "Si₃Ge ends, before relaxing and in one cell of its face, in Si, SiGe at 0.9 Å, Si₂ at 1.7 Å, SiGe at 2.6 Å (the cut goes through a plane of Si₂, and leaves it partly filled, with Si)", "Si₃Ge's indices are on its ordered cell's axes, and its (210) is the (310) face of its parent diamond structure", "the far face of Si₃Ge, away from the interface, is capped with hydrogen, which the count of atoms includes"], "other_endings": ["in the same DFT with PbTiO₃ ending in PbO, TiO₂ at 1.9 Å, which ranks 0.55 J/m² behind: valence offset +1.61 eV, conduction offset −0.42 eV, dipole +1.55 eV and work of separation 0.76 J/m², with a bare ionisation energy of 5.17 eV for PbTiO₃ and Si–O nearest across (its joined cell's furthest atom, of Pb, moved 1.23 Å; less sure, for a rearranged joined cell and the start of a reaction or of mixing)"], "bonding": "shortest distance across 1.69 Å (Si–O, the film's atom first); contacts within 1.17 times their covalent radii and 0.7 Å of both atoms' shortest: Si–O 3.1 per nm² at 1.69–1.70 Å, Si–Ti 3.1 per nm² at 2.52–3.15 Å, Ge–Ti 1.0 per nm² at 2.59 Å", "structure": {"cell_A": [[3.895, 4.133, 0.0], [-11.686, 12.399, 0.0], [0.0, 0.0, 56.0]], "symbols": "Pb O Ti O O Pb O Ti O O Pb O Ti O O Pb O Ti O O Pb O Ti O O Pb O Ti O O Pb O Ti O O Pb O Ti O O Pb O Ti O O Pb O Ti O O Pb O Ti O O Pb O Ti O O Pb O Ti O O Pb O Ti O O Pb O Ti O O Pb O Ti O O Pb O Ti O O Pb O Ti O O Pb O Ti O O Pb O Ti O O Pb O Ti O O Pb O Ti O O Pb O Ti O O Pb O Ti O O Pb O Ti O O Pb O Ti O O Pb O Ti O O Pb O Ti O O Pb O Ti O O Pb O Ti O O Si Ge Si Si Si Ge Si Si Si Ge Si Si Si Ge Si Si Si Ge Si Si Si Ge Si Si Si Ge Si Si Si Ge Si Si Si Ge Si Si Si Ge Si Si Si Ge Si Si Si Ge Si Si Si Ge Si Si H H H H H H Si Ge Si Si Si Ge Si Si Si Ge Si Si Si Ge Si Si Si Ge Si Si Si Ge Si Si Si Ge Si Si Si Ge Si Si Si Ge Si Si Si Ge Si Si Si Ge Si Si Si Ge Si Si Si Ge Si Si H H H H H H", "substrate_atoms": 150, "positions_from_the_learned_potential_A": [[-3.89, 12.23, 6.85], [-5.85, 10.85, 6.84], [-5.84, 10.48, 8.69], [-5.85, 8.7, 8.7], [-7.79, 10.84, 8.72], [-3.89, 12.38, 10.72], [-5.85, 10.82, 10.69], [-5.84, 10.5, 12.63], [-5.84, 8.71, 12.63], [-7.79, 10.81, 12.63], [-7.79, 8.28, 14.57], [-5.84, 10.81, 14.57], [-5.84, 10.5, 16.52], [-5.84, 8.71, 16.52], [-7.79, 10.81, 16.52], [-7.79, 8.28, 18.47], [-5.84, 10.81, 18.47], [-5.8, 10.57, 20.39], [-5.86, 8.81, 20.49], [-7.78, 10.9, 20.46], [-7.59, 8.36, 22.41], [-5.83, 11.03, 22.44], [-5.84, 10.92, 24.27], [-5.91, 9.0, 24.43], [-7.71, 11.07, 24.44], [-7.78, 12.23, 6.85], [-9.74, 10.85, 6.84], [-9.73, 10.48, 8.69], [-5.85, 12.84, 8.7], [-7.79, 14.98, 8.72], [-7.78, 12.38, 10.72], [-9.74, 10.82, 10.69], [-9.74, 10.5, 12.63], [-5.84, 12.84, 12.63], [-7.79, 14.94, 12.63], [-7.79, 12.41, 14.57], [-9.74, 10.81, 14.57], [-9.74, 10.5, 16.52], [-5.84, 12.84, 16.52], [-7.79, 14.94, 16.52], [-7.79, 12.41, 18.47], [-9.74, 10.81, 18.47], [-9.72, 10.55, 20.38], [-5.84, 12.9, 20.4], [-7.75, 14.98, 20.48], [-7.76, 12.65, 22.17], [-9.66, 10.7, 22.45], [-9.62, 10.95, 24.22], [-5.49, 12.99, 24.95], [-7.72, 14.85, 24.4], [0.01, 8.09, 6.85], [-1.95, 6.71, 6.84], [-1.94, 6.35, 8.69], [-1.95, 4.57, 8.7], [-3.9, 6.71, 8.72], [0.01, 8.25, 10.72], [-1.95, 6.69, 10.69], [-1.95, 6.36, 12.63], [-1.95, 4.58, 12.63], [-3.9, 6.68, 12.63], [-3.9, 4.15, 14.57], [-1.95, 6.68, 14.57], [-1.95, 6.36, 16.52], [-1.95, 4.58, 16.52], [-3.9, 6.68, 16.52], [-3.9, 4.15, 18.47], [-1.95, 6.68, 18.47], [-1.98, 6.29, 20.41], [-1.95, 4.5, 20.41], [-3.93, 6.64, 20.38], [-0.13, 8.19, 22.5], [-2.01, 6.57, 22.29], [-2.16, 6.22, 24.33], [-2.07, 4.44, 24.22], [-3.99, 6.43, 24.1], [-3.89, 8.09, 6.85], [-5.85, 6.71, 6.84], [-5.84, 6.35, 8.69], [-1.95, 8.7, 8.7], [-3.9, 10.84, 8.72], [-3.89, 8.25, 10.72], [-5.85, 6.69, 10.69], [-5.84, 6.36, 12.63], [-1.95, 8.71, 12.63], [-3.9, 10.81, 12.63], [-3.9, 8.28, 14.57], [-5.84, 6.68, 14.57], [-5.84, 6.36, 16.52], [-1.95, 8.71, 16.52], [-3.9, 10.81, 16.52], [-3.9, 8.28, 18.47], [-5.84, 6.68, 18.47], [-5.84, 6.31, 20.4], [-1.99, 8.68, 20.42], [-3.9, 10.88, 20.42], [-3.94, 8.16, 22.43], [-5.9, 6.69, 22.33], [-2.07, 10.19, 24.25], [-2.05, 8.43, 24.21], [-3.85, 10.79, 24.32], [-7.78, 16.36, 6.85], [1.95, 2.58, 6.84], [1.95, 2.21, 8.69], [-9.74, 12.84, 8.7], [-0.0, 2.58, 8.72], [-7.78, 16.52, 10.72], [1.94, 2.56, 10.69], [1.95, 2.23, 12.63], [-9.74, 12.84, 12.63], [0.0, 2.54, 12.63], [-0.0, 0.02, 14.57], [1.95, 2.54, 14.57], [1.95, 2.23, 16.52], [-9.74, 12.84, 16.52], [0.0, 2.54, 16.52], [-0.0, 0.02, 18.47], [1.95, 2.54, 18.47], [1.89, 2.3, 20.37], [-9.7, 12.88, 20.49], [0.03, 2.48, 20.4], [-0.07, 0.25, 22.25], [1.98, 2.51, 22.38], [2.17, 2.34, 24.17], [-9.76, 12.83, 24.2], [0.03, 2.5, 24.59], [0.01, 3.96, 6.85], [-1.95, 2.58, 6.84], [-1.94, 2.21, 8.69], [1.94, 4.57, 8.7], [-0.0, 6.71, 8.72], [0.01, 4.12, 10.72], [-1.95, 2.56, 10.69], [-1.95, 2.23, 12.63], [1.95, 4.58, 12.63], [-0.0, 6.68, 12.63], [-0.0, 4.15, 14.57], [-1.95, 2.54, 14.57], [-1.95, 2.23, 16.52], [1.95, 4.58, 16.52], [-0.0, 6.68, 16.52], [-0.0, 4.15, 18.47], [-1.95, 2.54, 18.47], [-2.01, 2.22, 20.4], [2.0, 4.54, 20.42], [0.0, 6.58, 20.42], [-0.24, 4.21, 22.54], [-1.83, 2.43, 22.36], [1.72, 6.2, 24.28], [1.98, 4.42, 24.3], [-0.11, 6.37, 24.12], [-6.56, 11.62, 48.03], [-6.53, 7.72, 47.19], [-6.39, 13.83, 47.18], [-8.48, 14.18, 46.23], [-6.51, 9.98, 46.34], [-8.7, 10.19, 45.46], [-2.87, 10.2, 45.46], [-5.02, 10.43, 44.58], [-8.88, 12.48, 44.63], [-5.21, 6.52, 43.72], [-5.22, 12.66, 43.76], [-7.37, 12.91, 42.88], [-5.37, 8.79, 42.9], [-7.56, 9.0, 42.0], [-7.55, 15.15, 42.04], [-3.85, 9.19, 41.16], [-7.72, 11.28, 41.19], [-9.9, 11.48, 40.28], [-4.04, 11.43, 40.33], [-6.19, 11.67, 39.44], [-4.22, 7.56, 39.47], [-6.39, 7.76, 38.57], [-6.38, 13.91, 38.61], [-8.53, 14.15, 37.72], [-6.55, 10.04, 37.75], [-8.73, 10.24, 36.85], [-2.87, 10.19, 36.89], [-5.02, 10.43, 36.01], [-8.89, 12.52, 36.03], [-5.23, 6.52, 35.13], [-5.21, 12.67, 35.17], [-7.36, 12.91, 34.29], [-5.38, 8.8, 34.31], [-7.56, 9.0, 33.41], [-7.55, 15.15, 33.45], [-3.85, 9.19, 32.57], [-7.72, 11.28, 32.6], [-9.9, 11.48, 31.69], [-4.04, 11.43, 31.74], [-6.19, 11.68, 30.86], [-4.21, 7.55, 30.83], [-6.43, 7.75, 29.94], [-6.37, 13.9, 30.01], [-8.53, 14.02, 29.19], [-6.6, 10.09, 29.15], [-8.78, 10.29, 28.2], [-2.99, 10.15, 28.26], [-5.14, 10.54, 27.34], [-8.6, 12.55, 27.32], [-5.23, 6.59, 26.68], [-4.68, 12.76, 26.42], [-6.16, 8.71, 26.08], [-7.94, 11.57, 48.6], [-5.64, 11.35, 49.16], [-5.37, 7.38, 48.12], [-3.86, 11.79, 48.08], [-6.22, 14.77, 48.32], [-9.44, 14.01, 47.35], [-0.72, 5.43, 48.03], [-0.68, 1.52, 47.19], [-0.55, 7.63, 47.18], [-2.63, 7.98, 46.23], [-0.67, 3.78, 46.34], [-2.86, 3.99, 45.46], [2.97, 4.0, 45.46], [0.83, 4.23, 44.58], [-3.03, 6.28, 44.63], [-11.05, 12.72, 43.72], [0.62, 6.46, 43.76], [-1.52, 6.71, 42.88], [0.47, 2.59, 42.9], [-1.72, 2.8, 42.0], [-1.7, 8.95, 42.04], [1.99, 2.99, 41.16], [-1.88, 5.08, 41.19], [-4.06, 5.28, 40.28], [1.8, 5.23, 40.33], [-0.35, 5.47, 39.44], [-10.06, 13.76, 39.47], [-0.55, 1.56, 38.57], [-0.54, 7.71, 38.61], [-2.68, 7.95, 37.72], [-0.71, 3.84, 37.75], [-2.89, 4.04, 36.85], [2.97, 3.99, 36.89], [0.82, 4.23, 36.01], [-3.05, 6.32, 36.03], [-11.07, 12.72, 35.13], [0.63, 6.47, 35.17], [-1.52, 6.71, 34.29], [0.46, 2.6, 34.31], [-1.72, 2.8, 33.41], [-1.7, 8.95, 33.45], [1.99, 2.99, 32.57], [-1.88, 5.08, 32.6], [-4.06, 5.28, 31.69], [1.8, 5.23, 31.74], [-0.34, 5.55, 30.89], [-10.07, 13.74, 30.91], [-0.55, 1.57, 29.96], [-0.55, 7.76, 29.96], [-2.7, 7.93, 29.04], [-0.7, 3.93, 29.23], [-2.85, 4.22, 28.25], [2.9, 3.82, 28.39], [0.82, 4.33, 27.48], [-2.89, 6.42, 27.17], [-10.9, 12.92, 27.13], [1.38, 6.53, 26.78], [-0.16, 2.55, 26.26], [-2.1, 5.37, 48.6], [0.2, 5.15, 49.16], [0.47, 1.19, 48.12], [1.98, 5.59, 48.08], [-0.37, 8.57, 48.32], [-3.6, 7.81, 47.35]], "relaxed_positions_A": [[-3.89, 12.23, 6.85], [-5.85, 10.85, 6.84], [-5.84, 10.48, 8.69], [-5.85, 8.7, 8.7], [-7.79, 10.84, 8.72], [-3.89, 12.38, 10.72], [-5.85, 10.82, 10.69], [-5.84, 10.5, 12.63], [-5.84, 8.71, 12.63], [-7.79, 10.81, 12.63], [-7.79, 8.28, 14.57], [-5.84, 10.81, 14.57], [-5.84, 10.5, 16.52], [-5.84, 8.71, 16.52], [-7.79, 10.81, 16.52], [-7.79, 8.28, 18.47], [-5.84, 10.81, 18.47], [-5.81, 10.57, 20.4], [-5.86, 8.81, 20.48], [-7.78, 10.9, 20.45], [-7.6, 8.35, 22.42], [-5.82, 11.03, 22.44], [-5.83, 10.9, 24.27], [-5.91, 9.01, 24.42], [-7.71, 11.07, 24.41], [-7.78, 12.23, 6.85], [-9.74, 10.85, 6.84], [-9.73, 10.48, 8.69], [-5.85, 12.84, 8.7], [-7.79, 14.98, 8.72], [-7.78, 12.38, 10.72], [-9.74, 10.82, 10.69], [-9.74, 10.5, 12.63], [-5.84, 12.84, 12.63], [-7.79, 14.94, 12.63], [-7.79, 12.41, 14.57], [-9.74, 10.81, 14.57], [-9.74, 10.5, 16.52], [-5.84, 12.84, 16.52], [-7.79, 14.94, 16.52], [-7.79, 12.41, 18.47], [-9.74, 10.81, 18.47], [-9.73, 10.54, 20.39], [-5.84, 12.9, 20.39], [-7.75, 14.96, 20.48], [-7.77, 12.65, 22.21], [-9.65, 10.67, 22.45], [-9.62, 10.92, 24.22], [-5.48, 13.01, 24.96], [-7.73, 14.82, 24.36], [0.01, 8.09, 6.85], [-1.95, 6.71, 6.84], [-1.94, 6.35, 8.69], [-1.95, 4.57, 8.7], [-3.9, 6.71, 8.72], [0.01, 8.25, 10.72], [-1.95, 6.69, 10.69], [-1.95, 6.36, 12.63], [-1.95, 4.58, 12.63], [-3.9, 6.68, 12.63], [-3.9, 4.15, 14.57], [-1.95, 6.68, 14.57], [-1.95, 6.36, 16.52], [-1.95, 4.58, 16.52], [-3.9, 6.68, 16.52], [-3.9, 4.15, 18.47], [-1.95, 6.68, 18.47], [-1.99, 6.29, 20.43], [-1.95, 4.5, 20.4], [-3.93, 6.64, 20.37], [-0.14, 8.19, 22.49], [-2.03, 6.55, 22.3], [-2.17, 6.17, 24.36], [-2.09, 4.38, 24.22], [-4.0, 6.39, 24.08], [-3.89, 8.09, 6.85], [-5.85, 6.71, 6.84], [-5.84, 6.35, 8.69], [-1.95, 8.7, 8.7], [-3.9, 10.84, 8.72], [-3.89, 8.25, 10.72], [-5.85, 6.69, 10.69], [-5.84, 6.36, 12.63], [-1.95, 8.71, 12.63], [-3.9, 10.81, 12.63], [-3.9, 8.28, 14.57], [-5.84, 6.68, 14.57], [-5.84, 6.36, 16.52], [-1.95, 8.71, 16.52], [-3.9, 10.81, 16.52], [-3.9, 8.28, 18.47], [-5.84, 6.68, 18.47], [-5.85, 6.31, 20.41], [-1.98, 8.68, 20.41], [-3.91, 10.87, 20.41], [-3.93, 8.14, 22.44], [-5.9, 6.68, 22.33], [-2.08, 10.15, 24.25], [-2.06, 8.39, 24.24], [-3.85, 10.8, 24.32], [-7.78, 16.36, 6.85], [1.95, 2.58, 6.84], [1.95, 2.21, 8.69], [-9.74, 12.84, 8.7], [-0.0, 2.58, 8.72], [-7.78, 16.52, 10.72], [1.94, 2.56, 10.69], [1.95, 2.23, 12.63], [-9.74, 12.84, 12.63], [0.0, 2.54, 12.63], [0.0, 0.02, 14.57], [1.95, 2.54, 14.57], [1.95, 2.23, 16.52], [-9.74, 12.84, 16.52], [0.0, 2.54, 16.52], [0.0, 0.02, 18.47], [1.95, 2.54, 18.47], [1.9, 2.29, 20.38], [-9.7, 12.87, 20.48], [0.03, 2.48, 20.38], [-0.09, 0.26, 22.37], [1.95, 2.49, 22.39], [2.14, 2.34, 24.18], [-9.8, 12.81, 24.16], [0.07, 2.5, 24.62], [0.01, 3.96, 6.85], [-1.95, 2.58, 6.84], [-1.94, 2.21, 8.69], [1.94, 4.57, 8.7], [-0.0, 6.71, 8.72], [0.01, 4.12, 10.72], [-1.95, 2.56, 10.69], [-1.95, 2.23, 12.63], [1.95, 4.58, 12.63], [0.0, 6.68, 12.63], [0.0, 4.15, 14.57], [-1.95, 2.54, 14.57], [-1.95, 2.23, 16.52], [1.95, 4.58, 16.52], [0.0, 6.68, 16.52], [0.0, 4.15, 18.47], [-1.95, 2.54, 18.47], [-2.0, 2.2, 20.41], [1.98, 4.53, 20.4], [-0.0, 6.58, 20.41], [-0.24, 4.2, 22.53], [-1.83, 2.42, 22.35], [1.66, 6.2, 24.27], [2.0, 4.41, 24.28], [-0.14, 6.32, 24.09], [-6.54, 11.64, 48.01], [-6.5, 7.74, 47.17], [-6.36, 13.84, 47.17], [-8.45, 14.19, 46.22], [-6.48, 9.99, 46.33], [-8.68, 10.21, 45.45], [-2.85, 10.22, 45.45], [-4.99, 10.45, 44.57], [-8.85, 12.5, 44.61], [-5.18, 6.53, 43.71], [-5.2, 12.68, 43.75], [-7.34, 12.92, 42.86], [-5.35, 8.81, 42.88], [-7.54, 9.01, 41.99], [-7.52, 15.16, 42.03], [-3.83, 9.21, 41.15], [-7.69, 11.29, 41.17], [-9.87, 11.49, 40.27], [-4.01, 11.44, 40.31], [-6.16, 11.69, 39.43], [-4.19, 7.57, 39.45], [-6.37, 7.77, 38.55], [-6.35, 13.92, 38.59], [-8.5, 14.17, 37.71], [-6.53, 10.05, 37.74], [-8.7, 10.25, 36.83], [-2.85, 10.2, 36.88], [-4.99, 10.45, 35.99], [-8.86, 12.53, 36.02], [-5.2, 6.53, 35.11], [-5.18, 12.68, 35.16], [-7.33, 12.93, 34.27], [-5.36, 8.81, 34.3], [-7.54, 9.01, 33.4], [-7.52, 15.16, 33.44], [-3.83, 9.21, 32.56], [-7.69, 11.29, 32.58], [-9.87, 11.49, 31.68], [-4.01, 11.44, 31.72], [-6.16, 11.68, 30.85], [-4.18, 7.56, 30.81], [-6.4, 7.76, 29.93], [-6.35, 13.91, 30.0], [-8.52, 14.06, 29.17], [-6.58, 10.08, 29.14], [-8.77, 10.29, 28.2], [-2.96, 10.17, 28.26], [-5.12, 10.55, 27.33], [-8.57, 12.54, 27.32], [-5.24, 6.61, 26.65], [-4.65, 12.78, 26.43], [-6.15, 8.73, 26.08], [-7.91, 11.58, 48.59], [-5.62, 11.37, 49.14], [-5.34, 7.4, 48.1], [-3.84, 11.81, 48.06], [-6.19, 14.79, 48.31], [-9.41, 14.03, 47.33], [-0.69, 5.44, 48.01], [-0.66, 1.54, 47.17], [-0.52, 7.64, 47.17], [-2.6, 7.99, 46.22], [-0.64, 3.79, 46.33], [-2.83, 4.01, 45.45], [3.0, 4.02, 45.45], [0.85, 4.25, 44.57], [-3.01, 6.3, 44.61], [-11.03, 12.73, 43.71], [0.65, 6.48, 43.75], [-1.49, 6.72, 42.86], [0.5, 2.61, 42.88], [-1.69, 2.81, 41.99], [-1.68, 8.96, 42.03], [2.02, 3.01, 41.15], [-1.85, 5.1, 41.17], [-4.03, 5.29, 40.27], [1.83, 5.24, 40.31], [-0.32, 5.49, 39.43], [-10.03, 13.77, 39.45], [-0.52, 1.57, 38.55], [-0.51, 7.72, 38.59], [-2.66, 7.97, 37.71], [-0.68, 3.86, 37.74], [-2.86, 4.05, 36.83], [3.0, 4.0, 36.88], [0.85, 4.25, 35.99], [-3.02, 6.33, 36.02], [-11.04, 12.73, 35.11], [0.66, 6.48, 35.16], [-1.49, 6.73, 34.27], [0.49, 2.62, 34.3], [-1.69, 2.81, 33.4], [-1.68, 8.96, 33.44], [2.02, 3.01, 32.56], [-1.85, 5.1, 32.58], [-4.03, 5.29, 31.68], [1.83, 5.24, 31.72], [-0.3, 5.58, 30.88], [-10.05, 13.76, 30.89], [-0.52, 1.62, 29.94], [-0.52, 7.79, 29.94], [-2.67, 7.93, 29.0], [-0.68, 3.98, 29.22], [-2.84, 4.27, 28.24], [2.93, 3.85, 28.35], [0.86, 4.42, 27.48], [-2.9, 6.43, 27.12], [-10.83, 13.02, 27.19], [1.43, 6.61, 26.75], [-0.13, 2.62, 26.3], [-2.07, 5.38, 48.59], [0.23, 5.17, 49.14], [0.5, 1.2, 48.1], [2.01, 5.61, 48.06], [-0.35, 8.59, 48.31], [-3.57, 7.83, 47.33]], "largest_force_eV_per_A": 0.033}, "notes_on_the_results": {"warnings": ["Si₃Ge's bare levels, and so the dipole, are those of its partly filled plane, and may be far from a real surface's. So may the line-up, where the crystals hardly bond.", "In r²SCAN's narrower gaps the two crystals' bands overlap, so charge that passes between them may make the offsets too small."]}, "run_times": ["structure search with the learned potential PET-MAD and D3 (266 atoms): 691 s on 16 vCPUs (Intel Xeon).", "r²SCAN+rVV10 potentials and edges of a bulk crystal in our DFT code, 2 runs (4 to 5 atoms): 4 s each on 16 vCPUs (AMD EPYC).", "HSE06 band edges of a bulk crystal in our DFT code, 2 runs (4 to 5 atoms): 7 to 10 s each on 16 vCPUs (AMD EPYC).", "r²SCAN+rVV10 relaxation of a slab in our DFT code, 2 runs (266 atoms): 907 to 1,098 s each on 60 vCPUs (Intel Xeon).", "r²SCAN+rVV10 single point of a slab in our DFT code, 2 runs (266 atoms): 244 to 248 s each on 60 vCPUs (Intel Xeon).", "r²SCAN+rVV10 relaxation of a slab in our DFT code, 3 runs (116 to 150 atoms): 144 to 221 s each on 16 vCPUs (AMD EPYC).", "r²SCAN+rVV10 single point of a slab in our DFT code, 3 runs (116 to 150 atoms): 66 to 125 s each on 16 vCPUs (AMD EPYC, Intel Xeon)."]}